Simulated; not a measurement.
{"material": "I4₁/amd Sn(110) on R3m Sb₂TeSe₂(0001)", "family": "metals on semiconductors and insulators", "design": {"substrate": "Sb2TeSe2", "film": "Sn", "fit": 1}, "method": "One abrupt interface between two stoichiometric slabs in vacuum, at 0 K, with the film strained to the substrate. Indices are on the axes of each space group's standard setting. Each crystal was relaxed beforehand in r²SCAN+rVV10 in VASP. The learned potential PET-MAD ranked its faces and endings, and with D3 chose the arrangement, and but for magnetic metals and some other magnets set the film's thinning and inner displacements and each slab's far face, which DFT holds as they are. r²SCAN+rVV10 in our DFT code (PAW, 480 eV, dipole correction) relaxed up to 6 Å on each side of the interface, and the same atoms of each slab alone, for up to three pairs of endings. The values are those of the pair with the highest work of separation less the cost of its two cuts, which is the potential's less what the bare slabs gain in DFT. Band edges are those of the unstrained bulk crystals in HSE06, plus any spin–orbit shift, lined up by the atoms' potentials in each slab's middle, and followed to the interface along any field there. The spin–orbit shifts of Sb₂TeSe₂ are HSE06's own, on that build. They're how far the whole zone's edges move, against the mean potential, when the coupling is turned on. A bare slab's levels follow its field only until a band edge reaches the Fermi level, but the dipole follows it all the way, as the joined cell's levels do.", "check_against_measurements": {"summary": "The barriers were compared with published measurements on 249 pairs, whatever face was measured and with a pair's two barriers related by its measured gap, and were 0.45 eV off for electrons and 0.53 for holes (root mean square), with the largest misses on wide gaps. Their differences between two substrates under one metal beat predicting none, though for electrons only narrowly without the gaps of over 5 eV, but those between two metals on one substrate didn't: they were 0.44 eV off against 0.38, though 70% of those measured at 0.2 eV or more had the right sign. The works were compared with those of 62 pairs, mostly from liquid drops on ceramics or glass and then raised by 28% (the median by which the solid metals' calculated surface energies exceed their liquids' measured surface tensions), and were 0.76 J/m² too high on average, most of all on nitrides, SiC and diamond, and their differences were worse than predicting none (1.04 against 0.54 J/m²). The dipole is unchecked. Where two metals' barriers were calculated to differ by 0.65 eV or more, the measured difference was typically a third of that, so a ranking of metals is the calculation's, and may not hold in real contacts. The 25 electron barriers that were calculated at 0.6 eV or less, with 1.5 eV or more for holes, were 0.5 eV too low on average. About a fifth of the library was added after this comparison: most of its magnets, ordered alloys and semimetals, every crystal of over 24 atoms, and those with Pr, Nd or a noble gas. Eleven electron barriers with those metals, seven of them Cr's, were then 0.77 eV off, or 0.43 without Cr on BN, which was 2.2 eV too low. Three more were stopped unfinished.", "properties": {"electron barrier": {"bar": "missed, with an error in a change of substrate of 0.63 eV, against a bar of 0.40 and 1.31 for predicting no change", "least_change_taken_as_resolved": "0.65 eV"}, "hole barrier": {"bar": "missed, with an error in a change of substrate of 0.80 eV, against a bar of 0.40 and 1.71 for predicting no change", "least_change_taken_as_resolved": "0.8 eV"}}, "failed": {"a barrier's change between two metals on one substrate": "an error of 0.44 eV, against a bar of 0.40 and 0.38 for predicting no change", "work of separation": "an error in a change of 1.04 J/m², against a bar of 0.45 and 0.54 for predicting no change"}}, "known_limit": "Against measurements of liquid metals on crystals with a gap, this method's works of separation did worse than predicting no change. They are those of ideal, clean faces, and can be many times the measured ones, above all on diamond, SiC and nitrides. Our DFT code often warns that a k-mesh, which is shifted off Γ, lacks the crystal's symmetry. For 107 bulk crystals with that warning, the HSE06 gaps were within 0.1 eV of VASP's. Its effect on the slabs is untested.", "warnings": ["Nothing tests how far the two crystals would react in time, or whether this interface could be grown. Other faces, endings or oxygen contents can give very different values."], "caution": "Some of these results are doubtful; see the notes after them.", "substrate": {"formula": "Sb2TeSe2", "space_group": "R3m", "lattice_lengths_A": [4.113, 4.113, 29.757], "face": "(0001)", "cells_in_the_ending": 1, "outer_planes_before_relaxing": "Te, Sb at 1.8 Å", "on_the_relaxed_bare_face": "each element's outermost atom lies at a depth of 0.0 Å for Te, 1.8 Å for Sb and 3.6 Å for Se", "hse06_gap_eV": 0.33, "r2scan_rvv10_gap_without_spin_orbit_coupling_eV": 0.57, "spin_orbit_coupling_included": true, "bare_ionisation_energy_eV": null, "bare_electron_affinity_eV": null}, "film": {"formula": "Sn", "space_group": "I4_1/amd", "lattice_lengths_A": [5.836, 5.836, 3.185], "face": "(110)", "cells_in_the_ending": 1, "outer_planes_before_relaxing": "Sn, Sn at 2.1 Å", "note": "The lattice lengths are the unstrained crystal's, and the bare levels the strained film's.", "bare_work_function_eV": 4.56}, "fit": "9 cells of Sn(110) on 8 of Sb₂TeSe₂(0001), with [1-10] along [1-210], in 117.2 Å² and 174 atoms; the film is strained by −0.3% and −0.6% in the plane and +0.5% along its normal", "values": {"electron_barrier_eV": null, "hole_barrier_eV": null, "work_of_separation_J_per_m2": 0.38, "shortest_distance_across_A": 3.34, "interface_dipole_eV": null}, "standard_errors": {"electron_barrier_eV": null, "hole_barrier_eV": null, "interface_dipole_eV": null}, "definitions": {"electron_barrier_eV": "The substrate's conduction edge less the Fermi level.", "hole_barrier_eV": "The Fermi level less the substrate's valence edge.", "work_of_separation_J_per_m2": "The energy to part the interface into two relaxed slabs, with the film still strained.", "shortest_distance_across_A": "The shortest distance between an atom of the substrate and one of the film.", "interface_dipole_eV": "How far joining raises the film's levels against the substrate's, from where a common vacuum level puts them.", "standard_errors": "Rough allowances for tied endings, a field in a slab, charge in r²SCAN's bands or a semimetal's gap on the k-mesh. They aren't statistical, and leave out the method's own error."}, "search": ["the learned potential PET-MAD, with D3's dispersion, relaxed 32 placings, and has a work of separation of 0.34 J/m² for this one", "Sb₂TeSe₂ ends, before relaxing and in one cell of its face, in Te, Sb at 1.8 Å", "Sn ends, before relaxing and in one cell of its face, in Sn, Sn at 2.1 Å"], "other_endings": [], "bonding": "shortest distance across 3.34 Å (Sn–Te, the film's atom first); contacts within 1.17 times their covalent radii and 0.7 Å of both atoms' shortest: none", "structure": {"cell_A": [[-8.227, 0.0, 0.0], [4.113, -14.249, 0.0], [0.0, 0.0, 53.76]], "symbols": "Se Sb Se Sb Te Se Sb Se Sb Te Se Sb Se Sb Te Se Sb Se Sb Te Se Sb Se Sb Te Se Sb Se Sb Te Se Sb Se Sb Te Se Sb Se Sb Te Se Sb Se Sb Te Se Sb Se Sb Te Se Sb Se Sb Te Se Sb Se Sb Te Se Sb Se Sb Te Se Sb Se Sb Te Se Sb Se Sb Te Se Sb Se Sb Te Se Sb Se Sb Te Se Sb Se Sb Te Se Sb Se Sb Te Se Sb Se Sb Te Se Sb Se Sb Te Se Sb Se Sb Te Se Sb Se Sb Te Se Sb Se Sb Te Sn Sn Sn Sn Sn Sn Sn Sn Sn Sn Sn Sn Sn Sn Sn Sn Sn Sn Sn Sn Sn Sn Sn Sn Sn Sn Sn Sn Sn Sn Sn Sn Sn Sn Sn Sn Sn Sn Sn Sn Sn Sn Sn Sn Sn Sn Sn Sn Sn Sn Sn Sn Sn Sn", "substrate_atoms": 120, "positions_from_the_learned_potential_A": [[-2.05, -8.31, 6.75], [0.0, -7.13, 8.25], [0.01, -9.5, 10.08], [-2.06, -8.31, 11.92], [-2.06, -10.69, 13.69], [0.0, -9.5, 16.68], [-2.06, -8.31, 18.19], [-2.06, -10.69, 20.0], [0.0, -9.5, 21.84], [-2.06, -8.31, 23.61], [-2.06, -10.69, 26.6], [-0.0, -9.5, 28.11], [-2.06, -8.31, 29.91], [2.04, -10.68, 31.82], [-0.03, -9.5, 33.58], [-4.11, -4.75, 6.75], [-2.05, -3.56, 8.25], [-2.05, -5.93, 10.08], [-4.11, -4.75, 11.92], [-4.11, -7.12, 13.69], [-2.06, -5.94, 16.68], [-4.11, -4.75, 18.19], [-4.11, -7.12, 20.0], [-2.06, -5.94, 21.84], [-4.11, -4.75, 23.61], [-4.11, -7.12, 26.6], [-2.06, -5.94, 28.11], [-4.11, -4.75, 29.92], [-0.01, -7.14, 31.77], [-2.05, -5.93, 33.53], [-6.17, -1.19, 6.75], [-4.11, -0.0, 8.25], [-4.11, -2.37, 10.08], [-6.17, -1.19, 11.92], [-6.17, -3.56, 13.69], [-4.11, -2.37, 16.68], [-6.17, -1.19, 18.19], [-6.17, -3.56, 20.0], [-4.11, -2.37, 21.84], [-6.17, -1.19, 23.61], [-6.17, -3.56, 26.6], [-4.11, -2.37, 28.11], [-6.17, -1.19, 29.92], [-2.07, -3.56, 31.8], [-4.13, -2.38, 33.59], [2.06, -8.31, 6.75], [-4.11, -7.13, 8.25], [-4.11, -9.5, 10.08], [2.06, -8.31, 11.92], [2.06, -10.69, 13.69], [-4.11, -9.5, 16.68], [2.06, -8.31, 18.19], [2.06, -10.69, 20.0], [-4.11, -9.5, 21.84], [2.06, -8.31, 23.61], [2.06, -10.69, 26.6], [-4.11, -9.5, 28.11], [2.06, -8.31, 29.91], [-2.08, -10.68, 31.79], [-4.12, -9.5, 33.59], [0.01, -4.75, 6.75], [-6.17, -3.56, 8.25], [-6.16, -5.93, 10.08], [0.0, -4.75, 11.92], [0.0, -7.12, 13.69], [-6.17, -5.94, 16.68], [-0.0, -4.75, 18.19], [0.0, -7.12, 20.0], [-6.17, -5.94, 21.84], [0.0, -4.75, 23.61], [0.0, -7.12, 26.6], [-6.17, -5.94, 28.11], [-0.01, -4.75, 29.92], [-4.11, -7.15, 31.77], [-6.16, -5.94, 33.52], [-2.05, -1.19, 6.75], [-8.22, -0.0, 8.25], [0.01, -2.37, 10.08], [-2.06, -1.19, 11.92], [-2.06, -3.56, 13.69], [0.0, -2.37, 16.68], [-2.06, -1.19, 18.19], [-2.06, -3.56, 20.0], [0.0, -2.37, 21.84], [-2.06, -1.19, 23.61], [-2.06, -3.56, 26.6], [-0.0, -2.37, 28.11], [-2.06, -1.18, 29.9], [-6.19, -3.55, 31.81], [-0.02, -2.38, 33.58], [0.01, -11.87, 6.75], [2.06, -10.69, 8.25], [2.06, -13.06, 10.08], [0.0, -11.87, 11.92], [0.0, -14.25, 13.69], [2.06, -13.06, 16.68], [-0.0, -11.87, 18.19], [0.0, -14.25, 20.0], [2.06, -13.06, 21.84], [0.0, -11.87, 23.61], [0.0, -14.25, 26.6], [2.06, -13.06, 28.11], [-0.01, -11.88, 29.92], [0.0, -0.01, 31.77], [2.06, -13.06, 33.54], [-4.11, -11.87, 6.75], [-2.05, -10.69, 8.25], [-2.05, -13.06, 10.08], [-4.11, -11.87, 11.92], [-4.11, -14.25, 13.69], [-2.06, -13.06, 16.68], [-4.11, -11.87, 18.19], [-4.11, -14.25, 20.0], [-2.06, -13.06, 21.84], [-4.11, -11.87, 23.61], [-4.11, -14.25, 26.6], [-2.06, -13.06, 28.11], [-4.12, -11.88, 29.92], [-4.12, -0.02, 31.78], [-2.06, -13.06, 33.52], [-4.77, -7.93, 47.01], [1.4, -8.72, 45.01], [-4.77, -9.5, 42.87], [1.54, -7.59, 40.79], [-4.55, -7.89, 38.68], [1.76, -9.33, 36.68], [-0.66, -6.34, 47.01], [-2.71, -7.14, 45.01], [-0.66, -7.92, 42.87], [-2.59, -6.01, 40.84], [-0.55, -6.29, 38.69], [-2.36, -7.77, 36.7], [-4.77, -4.76, 47.01], [1.4, -5.56, 45.01], [-4.77, -6.34, 42.87], [-6.69, -4.43, 40.82], [-4.59, -4.71, 38.71], [1.73, -6.2, 36.81], [-0.66, -3.18, 47.01], [-2.71, -3.97, 45.01], [-0.66, -4.75, 42.87], [-2.57, -2.85, 40.82], [-0.46, -3.1, 38.66], [-2.38, -4.55, 36.76], [-4.77, -1.59, 47.01], [-6.82, -2.39, 45.01], [-4.77, -3.17, 42.87], [-6.68, -1.27, 40.8], [-4.55, -1.57, 38.66], [-6.47, -3.04, 36.69], [-0.66, -0.01, 47.01], [-2.71, -0.81, 45.01], [-0.66, -1.59, 42.87], [1.53, -13.92, 40.82], [3.62, -14.21, 38.7], [-2.35, -1.39, 36.67], [-0.66, -12.68, 47.01], [-2.71, -13.47, 45.01], [-4.77, -0.0, 42.87], [-2.59, -12.35, 40.84], [-0.53, -12.62, 38.7], [-2.37, -14.14, 36.77], [-4.77, -11.09, 47.01], [1.4, -11.89, 45.01], [3.46, -12.67, 42.87], [1.54, -10.76, 40.81], [-4.55, -11.02, 38.69], [1.73, -12.47, 36.8], [-0.66, -9.51, 47.01], [-2.71, -10.31, 45.01], [-0.66, -11.09, 42.87], [-2.57, -9.19, 40.82], [-0.47, -9.46, 38.64], [-2.36, -10.94, 36.71]], "relaxed_positions_A": [[-2.05, -8.31, 6.75], [0.0, -7.13, 8.25], [0.01, -9.5, 10.08], [-2.06, -8.31, 11.92], [-2.06, -10.69, 13.69], [0.0, -9.5, 16.68], [-2.06, -8.31, 18.19], [-2.06, -10.69, 20.0], [0.0, -9.5, 21.84], [-2.06, -8.31, 23.61], [-2.06, -10.69, 26.6], [0.0, -9.5, 28.11], [-2.05, -8.3, 29.93], [2.05, -10.66, 31.82], [-0.02, -9.48, 33.6], [-4.11, -4.75, 6.75], [-2.05, -3.56, 8.25], [-2.05, -5.93, 10.08], [-4.11, -4.75, 11.92], [-4.11, -7.12, 13.69], [-2.06, -5.94, 16.68], [-4.11, -4.75, 18.19], [-4.11, -7.12, 20.0], [-2.06, -5.94, 21.84], [-4.11, -4.75, 23.61], [-4.11, -7.12, 26.6], [-2.06, -5.94, 28.11], [-4.11, -4.75, 29.93], [0.0, -7.12, 31.76], [-2.04, -5.93, 33.56], [-6.17, -1.19, 6.75], [-4.11, -0.0, 8.25], [-4.11, -2.37, 10.08], [-6.17, -1.19, 11.92], [-6.17, -3.56, 13.69], [-4.11, -2.37, 16.68], [-6.17, -1.19, 18.19], [-6.17, -3.56, 20.0], [-4.11, -2.37, 21.84], [-6.17, -1.19, 23.61], [-6.17, -3.56, 26.6], [-4.11, -2.37, 28.11], [-6.16, -1.18, 29.94], [-2.06, -3.55, 31.8], [-4.13, -2.36, 33.6], [2.06, -8.31, 6.75], [-4.11, -7.13, 8.25], [-4.11, -9.5, 10.08], [2.06, -8.31, 11.92], [2.06, -10.69, 13.69], [-4.11, -9.5, 16.68], [2.06, -8.31, 18.19], [2.06, -10.69, 20.0], [-4.11, -9.5, 21.84], [2.06, -8.31, 23.61], [2.06, -10.69, 26.6], [-4.11, -9.5, 28.11], [2.07, -8.31, 29.93], [-2.07, -10.67, 31.78], [-4.12, -9.48, 33.6], [0.01, -4.75, 6.75], [-6.17, -3.56, 8.25], [-6.16, -5.93, 10.08], [0.0, -4.75, 11.92], [0.0, -7.12, 13.69], [-6.17, -5.94, 16.68], [0.0, -4.75, 18.19], [0.0, -7.12, 20.0], [-6.17, -5.94, 21.84], [0.0, -4.75, 23.61], [0.0, -7.12, 26.6], [-6.17, -5.94, 28.11], [-0.01, -4.75, 29.94], [-4.1, -7.13, 31.75], [-6.15, -5.92, 33.55], [-2.05, -1.19, 6.75], [-8.22, -0.0, 8.25], [0.01, -2.37, 10.08], [-2.06, -1.19, 11.92], [-2.06, -3.56, 13.69], [0.0, -2.37, 16.68], [-2.06, -1.19, 18.19], [-2.06, -3.56, 20.0], [0.0, -2.37, 21.84], [-2.06, -1.19, 23.61], [-2.06, -3.56, 26.6], [0.0, -2.37, 28.11], [-2.05, -1.18, 29.93], [-6.18, -3.54, 31.79], [-0.01, -2.36, 33.59], [0.01, -11.87, 6.75], [2.06, -10.69, 8.25], [2.06, -13.06, 10.08], [0.0, -11.87, 11.92], [0.0, -14.25, 13.69], [2.06, -13.06, 16.68], [0.0, -11.87, 18.19], [0.0, -14.25, 20.0], [2.06, -13.06, 21.84], [0.0, -11.87, 23.61], [0.0, -14.25, 26.6], [2.06, -13.06, 28.11], [-0.01, -11.87, 29.93], [0.01, 0.0, 31.75], [2.07, -13.05, 33.55], [-4.11, -11.87, 6.75], [-2.05, -10.69, 8.25], [-2.05, -13.06, 10.08], [-4.11, -11.87, 11.92], [-4.11, -14.25, 13.69], [-2.06, -13.06, 16.68], [-4.11, -11.87, 18.19], [-4.11, -14.25, 20.0], [-2.06, -13.06, 21.84], [-4.11, -11.87, 23.61], [-4.11, -14.25, 26.6], [-2.06, -13.06, 28.11], [-4.12, -11.88, 29.94], [-4.11, -0.0, 31.76], [-2.04, -13.04, 33.55], [-4.79, -7.92, 47.07], [1.38, -8.72, 45.08], [-4.79, -9.5, 42.93], [1.53, -7.59, 40.89], [-4.55, -7.88, 38.7], [1.8, -9.36, 36.68], [-0.68, -6.34, 47.07], [-2.74, -7.13, 45.08], [-0.68, -7.92, 42.93], [-2.61, -6.0, 40.92], [-0.58, -6.25, 38.7], [-2.35, -7.8, 36.7], [-4.79, -4.76, 47.07], [1.38, -5.55, 45.08], [-4.79, -6.33, 42.93], [-6.71, -4.42, 40.9], [-4.6, -4.69, 38.73], [1.72, -6.24, 36.85], [-0.68, -3.17, 47.07], [-2.74, -3.97, 45.08], [-0.68, -4.75, 42.93], [-2.58, -2.83, 40.9], [-0.47, -3.08, 38.65], [-2.4, -4.56, 36.75], [-4.79, -1.59, 47.07], [-6.85, -2.39, 45.08], [-4.79, -3.17, 42.93], [-6.7, -1.26, 40.89], [-4.55, -1.55, 38.66], [-6.43, -3.07, 36.7], [-0.68, -0.01, 47.07], [-2.74, -0.8, 45.08], [-0.68, -1.58, 42.93], [1.52, -13.92, 40.91], [3.61, -14.18, 38.71], [-2.33, -1.41, 36.67], [-0.68, -12.67, 47.07], [-2.74, -13.47, 45.08], [-4.79, 0.0, 42.93], [-2.61, -12.33, 40.92], [-0.57, -12.6, 38.72], [-2.37, -14.19, 36.78], [-4.79, -11.09, 47.07], [1.38, -11.88, 45.08], [3.43, -12.67, 42.93], [1.53, -10.75, 40.9], [-4.56, -11.01, 38.7], [1.7, -12.5, 36.83], [-0.68, -9.51, 47.07], [-2.74, -10.3, 45.08], [-0.68, -11.08, 42.93], [-2.58, -9.17, 40.9], [-0.46, -9.44, 38.64], [-2.35, -10.96, 36.71]], "largest_force_eV_per_A": 0.012}, "notes_on_the_results": {"warnings": ["The slab of Sb₂TeSe₂ carries a field. The values are less sure for that.", "In the slab of Sb₂TeSe₂, the elements' potentials have shifted from the bulk's by amounts that differ by 0.32 eV, and their mean places its edges.", "Alone, the slab of Sb₂TeSe₂ has states deep in its gap, as a face that isn't fully reconstructed does. Its bare levels, the dipole and the work may therefore be far from a real surface's, and so may the line-up where the crystals hardly bond.", "Spin–orbit coupling may close or invert Sb₂TeSe₂'s gap, so its edges may be out by a few tenths of an eV.", "In the joined cell, through much of the slab of Sn, some distances between neighbours have changed by about 0.4 Å beyond any strain, so it may no longer have the structure that is named.", "The comparison with measurements had no search of the whole zone, and took every spin–orbit shift from r²SCAN, so it doesn't test how the edges of Sb₂TeSe₂ are found here."], "why_null": "Values of bare_ionisation_energy_eV, bare_electron_affinity_eV, electron_barrier_eV, hole_barrier_eV and interface_dipole_eV that aren't known to be sound are left out."}, "run_times": ["structure search with the learned potential PET-MAD and D3 (174 atoms): 250 s on 16 vCPUs (AMD EPYC).", "r²SCAN+rVV10 potentials and edges of a bulk crystal in our DFT code (5 atoms): 6 s on 16 vCPUs (AMD EPYC).", "HSE06 band edges of a bulk crystal in our DFT code (5 atoms): 21 s on 16 vCPUs (Intel Xeon).", "r²SCAN+rVV10 relaxation of a slab in our DFT code, 3 runs (54 to 174 atoms): 51 to 865 s each on 16 vCPUs (AMD EPYC, Intel Xeon).", "r²SCAN+rVV10 single point of a slab in our DFT code, 3 runs (54 to 174 atoms): 49 to 471 s each on 16 vCPUs (Intel Xeon).", "HSE06 band edges of Sb₂TeSe₂, at listed points and over the zone, in our DFT code (5 atoms): 22 s on 16 vCPUs (Intel Xeon).", "HSE06 band edges of Sb₂TeSe₂ over the zone, without and with spin–orbit coupling, each started from r²SCAN, in our DFT code (5 atoms): 251 s on 16 vCPUs (Intel Xeon)."]}